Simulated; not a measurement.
{"property": "ideal shear strength", "host": "TiAl", "host_structure": "L1₀", "load": "shear on (1 1 1) along [1 0 -1]", "series": ["Ideal strengths of L1₀ TiAl", "The ideal strength of L1₀ crystals in shear on (1 1 1) along [1 0 -1]"], "definition": "The crystal's (1 1 1) planes, whose normal is z, are sheared evenly towards [1 0 -1], which is x, with its atoms and the other five stresses relaxed. The ideal strength is the first peak of the true stress against the engineering strain, along a path that keeps the cell's periodicity and the symmetry that the load leaves. It is an upper bound for a crystal with no defects, and real ones usually fail far below it.", "method": "r²SCAN, PBEsol and RPBE each relaxed the crystal and followed its own path, in VASP 6.6.1 (a patched build), in a cell of 2 atoms with 4,500 k-points and Methfessel–Paxton smearing of 0.2 eV. All values are from plane waves to 600 eV and the PAW datasets Ti_sv_GW and Al. Stresses were corrected for the basis's Pulay stress. An optimiser of ours relaxed whatever the load's symmetry leaves free, until what was left should change the stress by about 1% or 0.02 GPa, though a point, even the peak, can be some 6% high where the crystal is about to give way. The highest point was then nudged, within that symmetry, and relaxed again more tightly. A fall of under 2% or 0.12 GPa isn't counted as a peak. The peak is the highest calculated point, so its strain can be off by half a step, and its stress can be about 2% low. The runs had no spin, and at the highest stress a start from parallel moments found no lower state. r²SCAN's path was tested near its highest stress, and further back if it was unstable there. The test took the phonons by finite displacements (Phonopy), at the 16 wavevectors of a supercell of 32 atoms with 128 k-points, and long waves in every direction from the elastic constants under that stress. It misses instabilities at other wavevectors, and any that has healed by that strain. Wavevectors are in the conventional cell's reciprocal vectors. There is no spin–orbit coupling, zero-point motion or temperature.", "known_errors": "On the cases calculated so far, the main method missed its check against published measurements, most of them taken from abstracts or at second hand: a crystal's lowest limit in shear differed from the stress at an indenter's first pop-in by 38% (1.9 GPa) at the median of 22 crystals, and was the higher in 12, and the order was right in 83% of the pairs whose measurements differ by over 30%. In a sample of cases, a finer k-mesh with less smearing moved most peaks by under 1%, but several metals' by up to 7%. Where a curve pauses, the mesh can also decide whether that pause counts as the first peak, and so change the value severalfold. Single points in a second code, our DFT code, on the same structures gave most peak stresses within 2%, and all over 1 GPa within 6%. A metal's first slope is less certain than its peak. ", "peak_stress_GPa": {"r2SCAN": 6.73, "PBEsol": 6.58, "RPBE": 6.12}, "agreement": "The methods span 0.61 GPa, or 9% of their mean size.", "strain_at_the_peak_percent": {"r2SCAN": 19.5, "PBEsol": 21.0, "RPBE": 21.0}, "how_the_path_ends": {"r2SCAN, PBEsol and RPBE": "The stress passes through a smooth peak."}, "earlier_instability": "In r²SCAN the path becomes unstable at about 13.2% strain and 5.69 GPa, which is 85% of its highest stress, by a soft phonon at q = (0.5, 0.5, 0.5). Beyond that the crystal would leave this path. It may fail there, or turn into a less symmetric form that carries more, which wasn't followed.", "peak_stress_over_modulus_under_this_load_r2SCAN": 0.114, "unstrained_crystal": {"space_group": "P4/mmm (123)", "conventional_cell_to_which_the_indices_refer": {"r2SCAN": {"a_ang": 3.975, "c_ang": 4.062}, "PBEsol": {"a_ang": 3.955, "c_ang": 4.04}, "RPBE": {"a_ang": 4.024, "c_ang": 4.104}}, "modulus_under_this_load_from_the_elastic_constants_r2SCAN_GPa": 59, "the_same_from_a_parabola_through_the_path's_first_three_points_r2SCAN_GPa": 60, "structure_r2SCAN": {"cell_ang": [[1.39, -2.443, 0.0], [1.39, 0.791, 2.311], [-2.903, -1.652, 2.311]], "atoms_ang": ["Ti 0.000 0.000 0.000", "Al -0.061 -1.652 2.311"]}}, "path_r2SCAN": {"columns": ["strain_percent", "stress_GPa", "energy_meV_per_atom", "volume_change_percent", "strain_along_z_percent", "the_Ti–Ti_bond_that_stretches_most_ang"], "rows": ["0.0 | 0.0 | 0.0 | 0.0 | 0.0 | 2.811", "1.4 | 0.83 | 0.6 | 0.0 | 0.1 | 2.827", "3.5 | 2.04 | 3.6 | 0.0 | 0.2 | 2.853", "7.0 | 3.67 | 13.8 | 0.0 | 0.4 | 2.899", "10.5 | 4.86 | 28.8 | -0.1 | 0.7 | 2.948", "14.0 | 5.92 | 48.0 | -0.1 | 1.0 | 3.002", "17.5 | 6.6 | 70.3 | 0.0 | 1.3 | 3.058", "19.5 | 6.73 | 83.9 | 0.0 | 1.5 | 3.091", "21.0 | 6.66 | 94.1 | 0.1 | 1.6 | 3.117", "21.9 | 6.55 | 100.2 | 0.1 | 1.6 | 3.131", "22.8 | 6.34 | 106.0 | 0.1 | 1.6 | 3.145", "24.5 | 5.67 | 117.1 | 0.1 | 1.6 | 3.174"]}, "tests_of_stability_r2SCAN": {"columns": ["strain_percent", "lowest_phonon", "stiffness_of_the_softest_long_wave_GPa"], "rows": ["10.5 | 2.44 THz at q = (0.5, 0.5, 0.5) | 25.8", "14.0 | 1.28i THz at q = (0.5, 0.5, 0.5) | 19.8", "17.5 | 2.96i THz at q = (0.5, 0.5, 0.5) | 9.9"]}, "path_PBEsol_strain_percent_and_stress_GPa": "0.0 0.0; 1.4 0.72; 3.5 1.76; 7.0 3.18; 10.5 4.47; 14.0 5.57; 17.5 6.34; 21.0 6.58; 22.8 6.45; 24.5 6.01", "path_RPBE_strain_percent_and_stress_GPa": "0.0 0.0; 1.4 0.72; 3.5 1.78; 7.0 3.2; 10.5 4.34; 14.0 5.31; 17.5 5.96; 21.0 6.12; 22.8 5.95; 24.5 5.51", "at_the_highest_stress_r2SCAN": {"space_group": "P-1 (2)", "stresses_xx_yy_zz_yz_xz_xy_GPa_tension_positive": [0.0, 0.0, 0.0, 0.0, 6.73, 0.0], "bonds_in_the_cell_with_their_lengths_unstrained_and_here_ang": ["1 Ti–Ti: 2.81 to 3.09", "1 Al–Al: 2.81 to 3.09", "1 Ti–Ti: 2.81 to 2.87", "1 Al–Al: 2.81 to 2.87", "2 Ti–Al: 2.84 to 2.83", "2 Ti–Al: 2.84 to 2.79", "2 Ti–Al: 2.84 to 2.77", "2 Ti–Al: 2.84 to 2.73"], "structure": {"cell_ang": [[1.49, -2.449, 0.0], [1.778, 0.943, 2.346], [-2.321, -1.505, 2.346]], "atoms_ang": ["Ti 0.000 0.000 0.000", "Al 0.474 -1.505 2.346"]}}, "run_times": ["r²SCAN relaxation of the crystal, in VASP (2 atoms): 382 s on 16 vCPUs (AMD EPYC).", "r²SCAN relaxations along the path, in VASP, 3 runs (2 atoms): 305 to 1,321 s each on 16 vCPUs (AMD EPYC).", "r²SCAN single point at the peak, and a trial of moments, in VASP (2 atoms): 441 s on 16 vCPUs (AMD EPYC).", "r²SCAN phonons and stiffness of the unstrained crystal, in VASP (32 atoms): 2,165 s on 32 vCPUs (AMD EPYC).", "r²SCAN phonons and stiffness of the strained crystal, in VASP, 3 runs (32 atoms): 8,469 to 9,038 s each on 32 vCPUs (AMD EPYC).", "PBEsol relaxation of the crystal, in VASP (2 atoms): 45 s on 16 vCPUs (AMD EPYC).", "PBEsol relaxations along the path, in VASP (2 atoms): 716 s on 16 vCPUs (AMD EPYC).", "RPBE relaxation of the crystal, in VASP (2 atoms): 51 s on 16 vCPUs (AMD EPYC).", "RPBE relaxations along the path, in VASP (2 atoms): 1,176 s on 16 vCPUs (AMD EPYC)."]}